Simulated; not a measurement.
{"material": "Fm-3m GeTe(100) on R-3m TlBiTe₂(10-14)", "family": "junctions of semiconductors and insulators", "design": {"substrate": "TlBiTe2", "film": "GeTe Fm-3m", "fit": 1}, "method": "One abrupt interface between two stoichiometric slabs in vacuum, at 0 K, with the film strained to the substrate. Indices are on the axes of each space group's standard setting. Each crystal was relaxed beforehand in r²SCAN+rVV10 in VASP. The learned potential PET-MAD ranked its faces and endings, and with D3 chose the arrangement, and but for magnetic metals and some other magnets set the film's thinning and inner displacements and each slab's far face, which DFT holds as they are. r²SCAN+rVV10 in our DFT code (PAW, 480 eV, dipole correction) relaxed up to 6 Å on each side of the interface, and the same atoms of each slab alone, for up to three pairs of endings. The values are those of the pair with the highest work of separation less the cost of its two cuts, which is the potential's less what the bare slabs gain in DFT. Band edges are those of the unstrained bulk crystals in HSE06, plus any spin–orbit shift, lined up by the atoms' potentials in each slab's middle, and followed to the interface along any field there. The spin–orbit shifts of TlBiTe₂ and GeTe are HSE06's own, on that build. They're how far the whole zone's edges move, against the mean potential, when the coupling is turned on.", "check_against_measurements": {"summary": "The valence offsets were compared with published measurements on 103 pairs, whatever face was measured, and the conduction offsets on 40, many of them derived from measured gaps. They were 0.91 and 0.93 eV off (root mean square). Half of the valence offsets were within 0.38 eV, but 19 missed by over 1 eV, and the worst by 3.9 eV. Sorted afterwards, those with a face that is said to be made neutral by a partly filled plane, or with a warning of a field, did no better than predicting no change, and those with a gap of over 6 eV were about 1.2 eV off. The work and the dipole are unchecked. About a fifth of the library was added after this comparison: most of its magnets, ordered alloys and semimetals, every crystal of over 24 atoms, and those with Pr, Nd or a noble gas.", "properties": {"valence offset": {"bar": "missed, with a mean error in a change of 0.92 eV, against a bar of 0.35 and 1.76 for predicting no change", "least_change_taken_as_resolved": "0.95 eV"}, "conduction offset": {"bar": "missed, with a mean error in a change of 0.70 eV, against a bar of 0.35 and 1.42 for predicting no change", "least_change_taken_as_resolved": "0.95 eV"}}}, "known_limit": "Our DFT code often warns that a k-mesh, which is shifted off Γ, lacks the crystal's symmetry. For 107 bulk crystals with that warning, the HSE06 gaps were within 0.1 eV of VASP's. Its effect on the slabs is untested.", "warnings": ["Nothing tests how far the two crystals would react in time, or whether this interface could be grown. Other faces, endings or oxygen contents can give very different values."], "caution": "Some of these results are doubtful; see the notes after them.", "substrate": {"formula": "TlBiTe2", "space_group": "R-3m", "lattice_lengths_A": [4.532, 4.532, 23.408], "face": "(10-14)", "cells_in_the_ending": 1, "outer_planes_before_relaxing": "TlBiTe₂, TlBiTe₂ at 3.4 Å", "on_the_relaxed_bare_face": "each element's outermost atom lies at a depth of 0.0 Å for Te, 0.1 Å for Tl and 0.4 Å for Bi", "hse06_gap_eV": null, "r2scan_rvv10_gap_without_spin_orbit_coupling_eV": 0.53, "spin_orbit_coupling_included": true, "bare_ionisation_energy_eV": null, "bare_electron_affinity_eV": null}, "film": {"formula": "GeTe", "space_group": "Fm-3m", "lattice_lengths_A": [5.945, 5.945, 5.945], "face": "(100)", "cells_in_the_ending": 1, "outer_planes_before_relaxing": "GeTe, GeTe at 3.0 Å", "on_the_relaxed_bare_face": "each element's outermost atom lies at a depth of 0.0 Å for Te and 0.2 Å for Ge", "note": "The lattice lengths are the unstrained crystal's, and the bare levels the strained film's.", "hse06_gap_eV": 0.26, "r2scan_rvv10_gap_without_spin_orbit_coupling_eV": 0.12, "spin_orbit_coupling_included": true, "bare_ionisation_energy_eV": 4.24, "bare_electron_affinity_eV": 3.98}, "fit": "5 cells of GeTe(100) on 2 of TlBiTe₂(10-14), with [031] along [1-210], in 85.1 Å² and 136 atoms; the film is strained by −0.1% and −3.6% in the plane and +0.1% along its normal", "values": {"valence_offset_eV": null, "conduction_offset_eV": null, "work_of_separation_J_per_m2": 0.48, "shortest_distance_across_A": 2.84, "interface_dipole_eV": null, "alignment": null}, "standard_errors": {"valence_offset_eV": null, "conduction_offset_eV": null, "interface_dipole_eV": null}, "definitions": {"valence_offset_eV": "The film's valence edge less the substrate's.", "conduction_offset_eV": "The film's conduction edge less the substrate's.", "work_of_separation_J_per_m2": "The energy to part the interface into two relaxed slabs, with the film still strained.", "shortest_distance_across_A": "The shortest distance between an atom of the substrate and one of the film.", "interface_dipole_eV": "How far joining raises the film's levels against the substrate's, from where a common vacuum level puts them.", "standard_errors": "Rough allowances for tied endings, a field in a slab, charge in r²SCAN's bands or a semimetal's gap on the k-mesh. They aren't statistical, and leave out the method's own error."}, "search": ["the learned potential PET-MAD, with D3's dispersion, relaxed 32 placings, and has a work of separation of 0.49 J/m² for this one", "TlBiTe₂ ends, before relaxing and in one cell of its face, in TlBiTe₂, TlBiTe₂ at 3.4 Å", "GeTe ends, before relaxing and in one cell of its face, in GeTe, GeTe at 3.0 Å"], "other_endings": [], "bonding": "shortest distance across 2.84 Å (Ge–Te, the film's atom first); contacts within 1.17 times their covalent radii and 0.7 Å of both atoms' shortest: Ge–Te 2.3 per nm² at 2.84–2.97 Å", "structure": {"cell_A": [[9.063, 0.0, 0.0], [0.0, 9.395, 0.0], [0.0, 0.0, 57.6]], "symbols": "Te Tl Bi Te Te Tl Bi Te Te Tl Bi Te Te Tl Bi Te Te Tl Bi Te Te Tl Bi Te Te Tl Bi Te Te Tl Bi Te Te Tl Bi Te Te Tl Bi Te Te Tl Bi Te Te Tl Bi Te Te Tl Bi Te Te Tl Bi Te Ge Te Ge Te Ge Te Ge Te Ge Te Ge Te Ge Te Ge Te Ge Te Ge Te Ge Te Ge Te Ge Te Ge Te Ge Te Ge Te Ge Te Ge Te Ge Te Ge Te Ge Te Ge Te Ge Te Ge Te Ge Te Ge Te Ge Te Ge Te Ge Te Ge Te Ge Te Ge Te Ge Te Ge Te Ge Te Ge Te Ge Te Ge Te Ge Te Ge Te", "substrate_atoms": 56, "positions_from_the_learned_potential_A": [[2.26, 8.28, 6.91], [9.06, 5.73, 6.89], [9.06, 0.94, 7.22], [2.26, 3.24, 7.12], [4.53, 1.08, 10.17], [2.26, 7.95, 10.2], [2.26, 3.34, 10.16], [9.06, 5.48, 10.31], [2.27, 3.15, 13.41], [0.0, 0.65, 13.51], [0.0, 5.35, 13.51], [2.27, 7.55, 13.61], [4.53, 5.34, 16.67], [2.27, 2.84, 16.77], [2.27, 7.54, 16.77], [0.0, 0.34, 16.87], [2.27, 7.52, 19.93], [0.0, 5.02, 20.03], [0.0, 0.33, 20.03], [2.27, 2.52, 20.13], [4.51, 0.18, 23.26], [2.23, 7.1, 23.21], [2.25, 2.33, 23.33], [9.03, 4.56, 23.45], [2.23, 2.24, 26.39], [8.96, 9.22, 26.58], [0.01, 4.48, 26.47], [2.24, 6.69, 26.49], [6.79, 8.28, 6.91], [4.53, 5.73, 6.89], [4.53, 0.94, 7.22], [6.79, 3.24, 7.12], [9.06, 1.08, 10.17], [6.8, 7.95, 10.2], [6.79, 3.34, 10.16], [4.53, 5.48, 10.31], [6.8, 3.15, 13.41], [4.53, 0.65, 13.51], [4.53, 5.35, 13.51], [6.8, 7.55, 13.61], [9.06, 5.34, 16.67], [6.8, 2.84, 16.77], [6.8, 7.54, 16.77], [4.53, 0.34, 16.87], [6.8, 7.52, 19.93], [4.53, 5.02, 20.03], [4.53, 0.33, 20.03], [6.8, 2.52, 20.13], [9.04, 0.18, 23.2], [6.78, 7.08, 23.34], [6.78, 2.33, 23.32], [4.51, 4.57, 23.5], [6.78, 2.29, 26.38], [4.55, 9.22, 26.79], [4.51, 4.42, 26.5], [6.76, 6.56, 26.8], [7.63, 9.14, 50.5], [8.57, 2.3, 50.71], [8.55, 2.48, 47.84], [7.66, 8.9, 47.72], [7.65, 8.98, 44.72], [8.56, 2.41, 44.72], [8.56, 2.41, 41.75], [7.65, 8.98, 41.75], [7.65, 8.98, 38.77], [8.56, 2.41, 38.77], [8.56, 2.41, 35.79], [7.65, 8.98, 35.79], [7.69, 8.83, 32.76], [8.56, 2.48, 32.78], [8.6, 2.2, 29.99], [7.7, 8.99, 29.91], [0.38, 5.38, 50.5], [1.32, 7.94, 50.71], [1.3, 8.12, 47.84], [0.41, 5.14, 47.72], [0.4, 5.22, 44.72], [1.31, 8.04, 44.72], [1.31, 8.04, 41.75], [0.4, 5.22, 41.75], [0.4, 5.22, 38.77], [1.31, 8.04, 38.77], [1.31, 8.04, 35.79], [0.4, 5.22, 35.79], [0.37, 5.17, 32.73], [1.31, 8.08, 32.87], [1.53, 7.61, 29.06], [0.4, 5.22, 29.77], [4.0, 7.26, 50.5], [4.95, 0.42, 50.71], [4.92, 0.6, 47.84], [4.04, 7.02, 47.72], [4.03, 7.1, 44.72], [4.93, 0.53, 44.72], [4.93, 0.53, 41.75], [4.03, 7.1, 41.75], [4.03, 7.1, 38.77], [4.93, 0.53, 38.77], [4.93, 0.53, 35.79], [4.03, 7.1, 35.79], [4.0, 7.0, 32.75], [4.94, 0.6, 32.77], [5.05, 0.35, 29.95], [4.06, 7.14, 29.93], [5.82, 3.5, 50.5], [6.76, 6.06, 50.71], [6.73, 6.24, 47.84], [5.85, 3.26, 47.72], [5.84, 3.35, 44.72], [6.75, 6.16, 44.72], [6.75, 6.16, 41.75], [5.84, 3.35, 41.75], [5.84, 3.35, 38.77], [6.75, 6.16, 38.77], [6.75, 6.16, 35.79], [5.84, 3.35, 35.79], [5.86, 3.29, 32.69], [6.73, 6.22, 32.84], [6.78, 6.05, 29.65], [5.83, 3.41, 29.84], [2.19, 1.62, 50.5], [3.14, 4.18, 50.71], [3.11, 4.36, 47.84], [2.23, 1.39, 47.72], [2.21, 1.47, 44.72], [3.12, 4.28, 44.72], [3.12, 4.28, 41.75], [2.21, 1.47, 41.75], [2.21, 1.47, 38.77], [3.12, 4.28, 38.77], [3.12, 4.28, 35.79], [2.21, 1.47, 35.79], [2.22, 1.3, 32.73], [3.11, 4.34, 32.78], [3.14, 4.02, 29.98], [2.21, 1.45, 29.96]], "relaxed_positions_A": [[2.26, 8.28, 6.91], [9.06, 5.73, 6.89], [9.06, 0.94, 7.22], [2.26, 3.24, 7.12], [4.53, 1.08, 10.17], [2.26, 7.95, 10.2], [2.26, 3.34, 10.16], [9.06, 5.48, 10.31], [2.27, 3.15, 13.41], [0.0, 0.65, 13.51], [0.0, 5.35, 13.51], [2.27, 7.55, 13.61], [4.53, 5.34, 16.67], [2.27, 2.84, 16.77], [2.27, 7.54, 16.77], [0.0, 0.34, 16.87], [2.27, 7.52, 19.93], [0.0, 5.02, 20.03], [0.0, 0.33, 20.03], [2.27, 2.52, 20.13], [4.52, 0.21, 23.26], [2.24, 7.12, 23.21], [2.25, 2.36, 23.34], [9.05, 4.6, 23.41], [2.24, 2.33, 26.37], [8.98, 9.26, 26.6], [0.01, 4.55, 26.45], [2.23, 6.76, 26.48], [6.79, 8.28, 6.91], [4.53, 5.73, 6.89], [4.53, 0.94, 7.22], [6.79, 3.24, 7.12], [9.06, 1.08, 10.17], [6.8, 7.95, 10.2], [6.79, 3.34, 10.16], [4.53, 5.48, 10.31], [6.8, 3.15, 13.41], [4.53, 0.65, 13.51], [4.53, 5.35, 13.51], [6.8, 7.55, 13.61], [9.06, 5.34, 16.67], [6.8, 2.84, 16.77], [6.8, 7.54, 16.77], [4.53, 0.34, 16.87], [6.8, 7.52, 19.93], [4.53, 5.02, 20.03], [4.53, 0.33, 20.03], [6.8, 2.52, 20.13], [9.05, 0.21, 23.2], [6.79, 7.11, 23.37], [6.79, 2.36, 23.32], [4.52, 4.59, 23.51], [6.8, 2.34, 26.36], [4.53, 9.26, 26.81], [4.54, 4.48, 26.5], [6.77, 6.64, 26.76], [7.61, 9.17, 50.5], [8.56, 2.34, 50.71], [8.53, 2.51, 47.84], [7.65, 8.93, 47.72], [7.63, 9.02, 44.72], [8.54, 2.44, 44.72], [8.54, 2.44, 41.74], [7.63, 9.02, 41.74], [7.63, 9.02, 38.77], [8.54, 2.44, 38.77], [8.54, 2.44, 35.79], [7.63, 9.02, 35.79], [7.7, 8.85, 32.74], [8.54, 2.45, 32.77], [8.59, 2.21, 29.98], [7.69, 8.98, 29.88], [0.36, 5.41, 50.5], [1.31, 7.97, 50.71], [1.28, 8.15, 47.84], [0.4, 5.18, 47.72], [0.38, 5.26, 44.72], [1.29, 8.08, 44.72], [1.29, 8.08, 41.74], [0.38, 5.26, 41.74], [0.38, 5.26, 38.77], [1.29, 8.08, 38.77], [1.29, 8.08, 35.79], [0.38, 5.26, 35.79], [0.38, 5.18, 32.77], [1.31, 8.05, 32.83], [1.5, 7.62, 29.09], [0.4, 5.18, 29.72], [3.99, 7.29, 50.5], [4.93, 0.46, 50.71], [4.9, 0.63, 47.84], [4.02, 7.06, 47.72], [4.01, 7.14, 44.72], [4.92, 0.56, 44.72], [4.92, 0.56, 41.74], [4.01, 7.14, 41.74], [4.01, 7.14, 38.77], [4.92, 0.56, 38.77], [4.92, 0.56, 35.79], [4.01, 7.14, 35.79], [4.01, 7.01, 32.72], [4.94, 0.57, 32.79], [5.03, 0.37, 29.99], [4.06, 7.1, 29.88], [5.8, 3.53, 50.5], [6.74, 6.09, 50.71], [6.72, 6.27, 47.84], [5.83, 3.3, 47.72], [5.82, 3.38, 44.72], [6.73, 6.2, 44.72], [6.73, 6.2, 41.74], [5.82, 3.38, 41.74], [5.82, 3.38, 38.77], [6.73, 6.2, 38.77], [6.73, 6.2, 35.79], [5.82, 3.38, 35.79], [5.85, 3.31, 32.7], [6.73, 6.2, 32.79], [6.79, 6.06, 29.67], [5.83, 3.38, 29.79], [2.17, 1.65, 50.5], [3.12, 4.21, 50.71], [3.09, 4.39, 47.84], [2.21, 1.42, 47.72], [2.2, 1.5, 44.72], [3.1, 4.32, 44.72], [3.1, 4.32, 41.74], [2.2, 1.5, 41.74], [2.2, 1.5, 38.77], [3.1, 4.32, 38.77], [3.1, 4.32, 35.79], [2.2, 1.5, 35.79], [2.21, 1.31, 32.71], [3.09, 4.32, 32.77], [3.13, 4.04, 29.97], [2.21, 1.43, 29.9]], "largest_force_eV_per_A": 0.045}, "notes_on_the_results": {"warnings": ["Over the whole zone, and with spin–orbit coupling, HSE06 leaves TlBiTe₂ next to no gap, so it has no band edges to line up.", "Spin–orbit coupling may close or invert GeTe's gap, so its edges may be out by a few tenths of an eV.", "The comparison with measurements had no search of the whole zone, and took every spin–orbit shift from r²SCAN, so it doesn't test how the edges of GeTe are found here."], "why_null": "Values of valence_offset_eV, conduction_offset_eV, interface_dipole_eV, alignment, hse06_gap_eV, bare_ionisation_energy_eV and bare_electron_affinity_eV that aren't known to be sound are left out."}, "run_times": ["structure search with the learned potential PET-MAD and D3 (136 atoms): 147 s on 16 vCPUs (AMD EPYC).", "r²SCAN+rVV10 potentials and edges of a bulk crystal in our DFT code, 2 runs (2 to 4 atoms): 3 to 7 s each on 16 vCPUs (AMD EPYC).", "HSE06 band edges of a bulk crystal in our DFT code, 2 runs (2 to 4 atoms): 5 to 13 s each on 16 vCPUs (AMD EPYC, Intel Xeon).", "r²SCAN+rVV10 relaxation of a slab in our DFT code, 3 runs (56 to 136 atoms): 69 to 275 s each on 16 vCPUs (AMD EPYC, Intel Xeon).", "r²SCAN+rVV10 single point of a slab in our DFT code, 3 runs (56 to 136 atoms): 34 to 352 s each on 16 vCPUs (AMD EPYC).", "HSE06 band edges of TlBiTe₂, at listed points and over the zone, in our DFT code (4 atoms): 13 s on 16 vCPUs (AMD EPYC).", "HSE06 band edges of TlBiTe₂ over the zone, without and with spin–orbit coupling, each started from r²SCAN, in our DFT code (4 atoms): 220 s on 16 vCPUs (Intel Xeon).", "HSE06 band edges of GeTe, at listed points and over the zone, in our DFT code (2 atoms): 10 s on 16 vCPUs (AMD EPYC).", "HSE06 band edges of GeTe over the zone, without and with spin–orbit coupling, each started from r²SCAN, in our DFT code (2 atoms): 27 s on 16 vCPUs (Intel Xeon)."]}